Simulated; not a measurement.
{"material": "P6₃/mmc Cr₂AlC(10-10) on F-43m AlAs(110)", "family": "metals on semiconductors and insulators", "design": {"substrate": "AlAs", "film": "Cr2AlC", "fit": 1}, "method": "One abrupt interface between two stoichiometric slabs in vacuum, at 0 K, with the film strained to the substrate. Indices are on the axes of each space group's standard setting. Each crystal was relaxed beforehand in r²SCAN+rVV10 in VASP. The learned potential PET-MAD ranked its faces and endings, and with D3 chose the arrangement, and but for magnetic metals and some other magnets set the film's thinning and inner displacements and each slab's far face, which DFT holds as they are. r²SCAN+rVV10 in our DFT code (PAW, 480 eV, dipole correction) relaxed up to 6 Å on each side of the interface, and the same atoms of each slab alone, for up to three pairs of endings. The values are those of the pair with the highest work of separation less the cost of its two cuts, which is the potential's less what the bare slabs gain in DFT. Band edges are those of the unstrained bulk crystals in HSE06, plus any spin–orbit shift from r²SCAN in VASP, lined up by the atoms' potentials in each slab's middle, and followed to the interface along any field there.", "check_against_measurements": {"summary": "The barriers were compared with published measurements on 249 pairs, whatever face was measured and with a pair's two barriers related by its measured gap, and were 0.45 eV off for electrons and 0.53 for holes (root mean square), with the largest misses on wide gaps. Their differences between two substrates under one metal beat predicting none, though for electrons only narrowly without the gaps of over 5 eV, but those between two metals on one substrate didn't: they were 0.44 eV off against 0.38, though 70% of those measured at 0.2 eV or more had the right sign. The works were compared with those of 62 pairs, mostly from liquid drops on ceramics or glass and then raised by 28% (the median by which the solid metals' calculated surface energies exceed their liquids' measured surface tensions), and were 0.76 J/m² too high on average, most of all on nitrides, SiC and diamond, and their differences were worse than predicting none (1.04 against 0.54 J/m²). The dipole is unchecked. Where two metals' barriers were calculated to differ by 0.65 eV or more, the measured difference was typically a third of that, so a ranking of metals is the calculation's, and may not hold in real contacts. The 25 electron barriers that were calculated at 0.6 eV or less, with 1.5 eV or more for holes, were 0.5 eV too low on average. About a fifth of the library was added after this comparison: most of its magnets, ordered alloys and semimetals, every crystal of over 24 atoms, and those with Pr, Nd or a noble gas. Eleven electron barriers with those metals, seven of them Cr's, were then 0.77 eV off, or 0.43 without Cr on BN, which was 2.2 eV too low. Three more were stopped unfinished.", "properties": {"electron barrier": {"bar": "missed, with an error in a change of substrate of 0.63 eV, against a bar of 0.40 and 1.31 for predicting no change", "least_change_taken_as_resolved": "0.65 eV"}, "hole barrier": {"bar": "missed, with an error in a change of substrate of 0.80 eV, against a bar of 0.40 and 1.71 for predicting no change", "least_change_taken_as_resolved": "0.8 eV"}}, "failed": {"a barrier's change between two metals on one substrate": "an error of 0.44 eV, against a bar of 0.40 and 0.38 for predicting no change", "work of separation": "an error in a change of 1.04 J/m², against a bar of 0.45 and 0.54 for predicting no change"}}, "known_limit": "Against measurements of liquid metals on crystals with a gap, this method's works of separation did worse than predicting no change. They are those of ideal, clean faces, and can be many times the measured ones, above all on diamond, SiC and nitrides. Our DFT code often warns that a k-mesh, which is shifted off Γ, lacks the crystal's symmetry. For 107 bulk crystals with that warning, the HSE06 gaps were within 0.1 eV of VASP's. Its effect on the slabs is untested.", "warnings": ["Cr₂AlC is taken to have no magnetic order, and so has no spin here, whether or not r²SCAN would give it a moment.", "Nothing tests how far the two crystals would react in time, or whether this interface could be grown. Other faces, endings or oxygen contents can give very different values."], "substrate": {"formula": "AlAs", "space_group": "F-43m", "lattice_lengths_A": [5.667, 5.667, 5.667], "face": "(110)", "cells_in_the_ending": 1, "outer_planes_before_relaxing": "AlAs, AlAs at 2.0 Å", "on_the_relaxed_bare_face": "each element's outermost atom lies at a depth of 0.0 Å for As and 0.7 Å for Al", "hse06_gap_eV": 1.98, "r2scan_rvv10_gap_without_spin_orbit_coupling_eV": 1.76, "spin_orbit_coupling_included": true, "bare_ionisation_energy_eV": 5.74, "bare_electron_affinity_eV": 3.76}, "film": {"formula": "Cr2AlC", "space_group": "P6_3/mmc", "lattice_lengths_A": [2.824, 2.824, 12.603], "face": "(10-10)", "cells_in_the_ending": 1, "outer_planes_before_relaxing": "Al, Cr₂ at 0.8 Å, C₂ at 1.6 Å, Cr₂Al at 2.4 Å", "on_the_relaxed_bare_face": "each element's outermost atom lies at a depth of 0.0 Å for Al, 1.0 Å for Cr and 1.5 Å for C", "note": "The lattice lengths are the unstrained crystal's, and the bare levels the strained film's.", "bare_work_function_eV": 4.42}, "fit": "2 cells of Cr₂AlC(10-10) on 3 of AlAs(110), with [1-210] along [001], in 68.1 Å² and 134 atoms; the film is strained by +0.3% and −4.6% in the plane and +2.2% along its normal", "values": {"electron_barrier_eV": 0.55, "hole_barrier_eV": 1.43, "work_of_separation_J_per_m2": 1.01, "shortest_distance_across_A": 2.47, "interface_dipole_eV": 0.11}, "standard_errors": {}, "definitions": {"electron_barrier_eV": "The substrate's conduction edge less the Fermi level.", "hole_barrier_eV": "The Fermi level less the substrate's valence edge.", "work_of_separation_J_per_m2": "The energy to part the interface into two relaxed slabs, with the film still strained.", "shortest_distance_across_A": "The shortest distance between an atom of the substrate and one of the film.", "interface_dipole_eV": "How far joining raises the film's levels against the substrate's, from where a common vacuum level puts them."}, "search": ["the learned potential PET-MAD, with D3's dispersion, relaxed 32 placings, and has a work of separation of 0.94 J/m² for this one", "AlAs ends, before relaxing and in one cell of its face, in AlAs, AlAs at 2.0 Å", "Cr₂AlC ends, before relaxing and in one cell of its face, in Al, Cr₂ at 0.8 Å, C₂ at 1.6 Å, Cr₂Al at 2.4 Å"], "other_endings": [], "bonding": "shortest distance across 2.47 Å (Cr–As, the film's atom first); contacts within 1.17 times their covalent radii and 0.7 Å of both atoms' shortest: Cr–As 5.9 per nm² at 2.47–2.57 Å, Al–Al 2.9 per nm² at 2.57–2.62 Å, Cr–Al 2.9 per nm² at 2.57–2.58 Å, Al–As 2.9 per nm² at 2.61–2.63 Å", "structure": {"cell_A": [[0.0, 5.667, 0.0], [-12.022, 0.0, 0.0], [0.0, 0.0, 44.8]], "symbols": "Al As Al As Al As Al As Al As Al As Al As Al As Al As Al As Al As Al As Al As Al As Al As Al As Al As Al As Al As Al As Al As Al As Al As Al As Al As Al As Al As Al Cr Cr C C Cr Cr Al Cr Cr Al C C Cr Cr Al Cr Cr Al C C Cr Cr Al Cr Cr Al C C Cr Cr Al Cr Cr Al C C Cr Cr Al Al Cr Cr C C Cr Cr Al Cr Cr Al C C Cr Cr Al Cr Cr Al C C Cr Cr Al Cr Cr Al C C Cr Cr Al Cr Cr Al C C Cr Cr Al", "substrate_atoms": 54, "positions_from_the_learned_potential_A": [[-8.02, 5.24, 7.87], [-6.01, 4.08, 7.19], [-6.01, 2.85, 9.31], [-8.02, 1.43, 9.42], [-8.01, 5.65, 11.42], [-6.01, 4.22, 11.38], [-6.01, 2.83, 13.41], [-8.01, 1.42, 13.41], [-8.01, 0.0, 15.41], [-6.01, 4.25, 15.41], [-6.01, 2.83, 17.41], [-8.01, 1.42, 17.41], [-8.02, 5.6, 19.31], [-5.96, 4.28, 19.39], [-5.91, 2.75, 21.28], [-8.02, 1.49, 21.19], [-8.04, 5.5, 22.89], [-6.04, 4.04, 23.36], [-4.01, 5.24, 7.87], [-2.01, 4.08, 7.19], [-2.0, 2.85, 9.31], [-4.01, 1.43, 9.42], [-4.01, 5.65, 11.42], [-2.0, 4.22, 11.38], [-2.0, 2.83, 13.41], [-4.01, 1.42, 13.41], [-4.01, 0.0, 15.41], [-2.0, 4.25, 15.41], [-2.0, 2.83, 17.41], [-4.01, 1.42, 17.41], [-3.94, 0.03, 19.45], [-2.01, 4.21, 19.46], [-2.01, 2.96, 21.6], [-3.94, 1.38, 21.54], [-4.01, 5.61, 23.59], [-2.01, 4.17, 23.72], [-0.0, 5.24, 7.87], [-10.02, 4.08, 7.19], [-10.02, 2.85, 9.31], [-0.0, 1.43, 9.42], [-12.02, 5.65, 11.42], [-10.02, 4.22, 11.38], [-10.02, 2.83, 13.41], [0.0, 1.42, 13.41], [0.0, 0.0, 15.41], [-10.02, 4.25, 15.41], [-10.02, 2.83, 17.41], [-12.02, 1.42, 17.41], [-0.07, 0.04, 19.45], [-10.07, 4.28, 19.39], [-10.13, 2.75, 21.27], [-0.08, 1.38, 21.54], [-0.01, 5.61, 23.6], [-10.02, 4.03, 23.36], [-2.01, 4.27, 37.61], [-3.96, 0.01, 36.64], [-0.06, 0.02, 36.64], [-10.9, 4.27, 36.19], [-5.15, 4.27, 36.19], [-6.06, 0.01, 35.22], [-9.99, 0.02, 35.22], [-2.01, 0.02, 35.14], [-4.06, 4.26, 34.42], [-11.98, 4.27, 34.43], [-8.02, 4.27, 34.45], [-10.95, 0.02, 33.59], [-5.09, 0.01, 33.59], [-6.1, 1.43, 32.73], [-9.95, 1.43, 32.74], [-2.01, 1.43, 32.77], [-3.99, 0.02, 31.96], [-0.03, 0.01, 31.96], [-8.02, 0.02, 31.91], [-11.03, 4.26, 31.13], [-5.02, 4.26, 31.13], [-6.03, 0.01, 30.27], [-10.01, 0.01, 30.27], [-2.01, 0.02, 30.34], [-3.95, 4.27, 29.51], [-0.07, 4.27, 29.51], [-8.02, 4.27, 29.49], [-11.09, 0.01, 28.64], [-4.95, 0.01, 28.64], [-5.95, 1.43, 27.79], [-10.09, 1.43, 27.79], [-2.01, 1.43, 27.85], [-3.94, 0.03, 27.05], [-0.09, 0.04, 27.05], [-8.02, 0.07, 27.15], [-11.25, 4.28, 26.12], [-4.79, 4.28, 26.12], [-5.91, 5.66, 25.37], [-10.12, 5.65, 25.37], [-8.02, 4.2, 25.11], [-2.01, 1.43, 37.61], [-3.96, 2.85, 36.64], [-0.06, 2.85, 36.64], [-10.9, 1.43, 36.19], [-5.15, 1.43, 36.19], [-6.06, 2.85, 35.22], [-9.99, 2.85, 35.22], [-2.01, 2.85, 35.14], [-4.06, 1.43, 34.42], [-11.98, 1.44, 34.43], [-8.02, 1.43, 34.45], [-10.95, 2.85, 33.59], [-5.09, 2.85, 33.59], [-6.1, 4.26, 32.73], [-9.95, 4.27, 32.74], [-2.01, 4.27, 32.77], [-3.99, 2.85, 31.96], [-0.03, 2.85, 31.96], [-8.02, 2.85, 31.91], [-11.03, 1.43, 31.13], [-5.02, 1.43, 31.13], [-6.04, 2.85, 30.27], [-10.01, 2.85, 30.27], [-2.01, 2.85, 30.34], [-3.95, 1.43, 29.51], [-0.07, 1.43, 29.51], [-8.02, 1.42, 29.5], [-11.09, 2.85, 28.64], [-4.95, 2.86, 28.64], [-5.99, 4.27, 27.77], [-10.06, 4.27, 27.77], [-2.01, 4.28, 27.83], [-3.93, 2.83, 27.05], [-0.09, 2.83, 27.04], [-8.02, 2.8, 27.22], [-11.21, 1.42, 26.03], [-4.82, 1.42, 26.03], [-5.96, 2.87, 25.55], [-10.08, 2.87, 25.56], [-8.02, 1.49, 24.89]], "relaxed_positions_A": [[-8.02, 5.24, 7.87], [-6.01, 4.08, 7.19], [-6.01, 2.85, 9.31], [-8.02, 1.43, 9.42], [-8.01, 5.65, 11.42], [-6.01, 4.22, 11.38], [-6.01, 2.83, 13.41], [-8.01, 1.42, 13.41], [-8.01, 0.0, 15.41], [-6.01, 4.25, 15.41], [-6.01, 2.83, 17.41], [-8.01, 1.42, 17.41], [-8.02, 5.61, 19.33], [-5.96, 4.28, 19.39], [-5.9, 2.75, 21.28], [-8.02, 1.51, 21.2], [-8.04, 5.44, 22.81], [-6.02, 4.04, 23.35], [-4.01, 5.24, 7.87], [-2.01, 4.08, 7.19], [-2.0, 2.85, 9.31], [-4.01, 1.43, 9.42], [-4.01, 5.65, 11.42], [-2.0, 4.22, 11.38], [-2.0, 2.83, 13.41], [-4.01, 1.42, 13.41], [-4.01, 0.0, 15.41], [-2.0, 4.25, 15.41], [-2.0, 2.83, 17.41], [-4.01, 1.42, 17.41], [-3.94, 0.04, 19.48], [-2.01, 4.21, 19.47], [-2.01, 2.99, 21.65], [-3.93, 1.38, 21.56], [-3.99, 5.65, 23.68], [-2.01, 4.19, 23.81], [-0.0, 5.24, 7.87], [-10.02, 4.08, 7.19], [-10.02, 2.85, 9.31], [-0.0, 1.43, 9.42], [-12.02, 5.65, 11.42], [-10.02, 4.22, 11.38], [-10.02, 2.83, 13.41], [0.0, 1.42, 13.41], [0.0, 0.0, 15.41], [-10.02, 4.25, 15.41], [-10.02, 2.83, 17.41], [-12.02, 1.42, 17.41], [-0.08, 0.04, 19.48], [-10.07, 4.29, 19.39], [-10.14, 2.75, 21.27], [-0.08, 1.38, 21.56], [-0.03, 5.65, 23.68], [-10.04, 4.03, 23.36], [-2.0, 4.22, 37.65], [-3.95, -0.03, 36.67], [-0.06, -0.03, 36.67], [-10.89, 4.22, 36.23], [-5.14, 4.22, 36.23], [-6.05, -0.03, 35.25], [-9.98, -0.03, 35.25], [-2.0, -0.03, 35.17], [-4.06, 4.22, 34.46], [-11.97, 4.22, 34.46], [-8.02, 4.22, 34.48], [-10.95, -0.03, 33.62], [-5.08, -0.03, 33.62], [-6.09, 1.38, 32.77], [-9.94, 1.39, 32.77], [-2.0, 1.39, 32.8], [-3.99, -0.03, 31.99], [-0.02, -0.03, 31.99], [-8.02, -0.03, 31.94], [-11.02, 4.22, 31.16], [-5.01, 4.22, 31.16], [-6.03, -0.03, 30.31], [-10.0, -0.03, 30.31], [-2.0, -0.03, 30.33], [-3.96, 4.22, 29.53], [-0.05, 4.22, 29.53], [-8.01, 4.22, 29.49], [-11.06, -0.04, 28.65], [-4.97, -0.04, 28.65], [-6.0, 1.38, 27.82], [-10.03, 1.38, 27.82], [-2.0, 1.39, 27.81], [-3.95, -0.02, 27.06], [-0.05, -0.02, 27.06], [-8.01, -0.01, 27.11], [-11.2, 4.22, 26.15], [-4.83, 4.22, 26.15], [-5.92, 5.62, 25.38], [-10.11, 5.62, 25.37], [-8.02, 4.14, 25.02], [-2.0, 1.39, 37.65], [-3.95, 2.8, 36.67], [-0.06, 2.8, 36.67], [-10.89, 1.38, 36.23], [-5.14, 1.38, 36.23], [-6.05, 2.8, 35.25], [-9.98, 2.8, 35.25], [-2.0, 2.8, 35.17], [-4.06, 1.38, 34.46], [-11.97, 1.39, 34.46], [-8.02, 1.39, 34.48], [-10.95, 2.8, 33.62], [-5.08, 2.8, 33.62], [-6.09, 4.22, 32.77], [-9.94, 4.22, 32.77], [-2.0, 4.22, 32.8], [-3.99, 2.8, 31.99], [-0.02, 2.8, 31.99], [-8.02, 2.8, 31.94], [-11.02, 1.38, 31.16], [-5.01, 1.38, 31.16], [-6.03, 2.8, 30.3], [-10.0, 2.8, 30.3], [-2.0, 2.8, 30.33], [-3.96, 1.38, 29.53], [-0.05, 1.38, 29.53], [-8.01, 1.38, 29.5], [-11.06, 2.8, 28.66], [-4.96, 2.8, 28.66], [-6.01, 4.22, 27.82], [-10.02, 4.22, 27.82], [-2.0, 4.22, 27.8], [-3.96, 2.79, 27.06], [-0.05, 2.79, 27.06], [-8.01, 2.77, 27.16], [-11.2, 1.38, 26.04], [-4.83, 1.38, 26.04], [-5.97, 2.82, 25.5], [-10.06, 2.82, 25.5], [-8.02, 1.44, 24.83]], "largest_force_eV_per_A": 0.01}, "run_times": ["structure search with the learned potential PET-MAD and D3 (134 atoms): 230 s on 16 vCPUs (AMD EPYC).", "r²SCAN+rVV10 potentials and edges of a bulk crystal in our DFT code (2 atoms): 4 s on 16 vCPUs (AMD EPYC).", "HSE06 band edges of a bulk crystal in our DFT code (2 atoms): 6 s on 16 vCPUs (AMD EPYC).", "r²SCAN+rVV10 relaxation of a slab in our DFT code, 3 runs (54 to 134 atoms): 24 to 773 s each on 16 vCPUs (AMD EPYC, Intel Xeon).", "r²SCAN+rVV10 single point of a slab in our DFT code, 3 runs (54 to 134 atoms): 69 to 269 s each on 16 vCPUs (AMD EPYC)."]}